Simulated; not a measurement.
{"material": "P-43n Ag₃PO₄(110) on F-43m BAs(110)", "family": "junctions of semiconductors and insulators", "design": {"substrate": "BAs", "film": "Ag3PO4", "fit": 1}, "method": "One abrupt interface between two stoichiometric slabs in vacuum, at 0 K, with the film strained to the substrate. Each crystal was relaxed beforehand in r²SCAN+rVV10 in VASP. The learned potential PET-MAD ranked its faces and endings, and with D3 chose the arrangement, and but for a ferromagnet set the film's thinning and inner displacements and each slab's far face, which DFT holds as they are. r²SCAN+rVV10 in our DFT code (PAW, 480 eV, dipole correction) relaxed up to 6 Å on each side of the interface, and the same atoms of each slab alone, for up to three pairs of endings. The values are those of the pair with the highest work of separation less what its two cuts cost in the potential. Band edges are those of the unstrained bulk crystals in HSE06, plus any spin–orbit shift from r²SCAN in VASP, lined up by the atoms' potentials in each slab's middle, and followed to the interface along any field there.", "check_against_measurements": {"summary": "The valence offsets were compared with published measurements on 103 pairs, whatever face was measured, and the conduction offsets on 40, many of them derived from measured gaps. They were 0.91 and 0.93 eV off (root mean square). Half of the valence offsets were within 0.38 eV, but 19 missed by over 1 eV, and the worst by 3.9 eV. Sorted afterwards, those with a face that is said to be made neutral by a partly filled plane, or with a warning of a field, did no better than predicting no change, and those with a gap of over 6 eV were about 1.2 eV off. The work and the dipole are unchecked. About a fifth of the library was added after this comparison: most of its magnets, ordered alloys and semimetals, every crystal of over 24 atoms, and those with Pr, Nd or a noble gas.", "properties": {"valence offset": {"bar": "missed, with a mean error in a change of 0.92 eV, against a bar of 0.35 and 1.76 for predicting no change", "least_change_taken_as_resolved": "0.95 eV"}, "conduction offset": {"bar": "missed, with a mean error in a change of 0.70 eV, against a bar of 0.35 and 1.42 for predicting no change", "least_change_taken_as_resolved": "0.95 eV"}}}, "known_limit": "An outer plane is only partly filled on Ag₃PO₄(110) (which keeps Ag of a plane of Ag₂). Such a face's bare levels may be far from a real surface's, and so may the line-up where the crystals hardly bond. The comparison with measurements didn't count these among its partly filled polar planes. Our DFT code often warns that a k-mesh, which is shifted off Γ, lacks the crystal's symmetry. For 107 bulk crystals with that warning, the HSE06 gaps were within 0.1 eV of VASP's. Its effect on the slabs is untested.", "warnings": ["Nothing tests whether the two crystals would react, or whether this interface could be grown. Other faces, endings or oxygen contents can give very different values."], "caution": "Some of these results are doubtful; see the notes after them.", "substrate": {"formula": "BAs", "space_group": "F-43m", "lattice_lengths_A": [4.78, 4.78, 4.78], "face": "(110)", "cells_in_the_ending": 1, "outer_planes_before_relaxing": "BAs, BAs at 1.7 Å", "hse06_gap_eV": 1.75, "spin_orbit_coupling_included": true, "bare_ionisation_energy_eV": 5.45, "bare_electron_affinity_eV": 3.69}, "film": {"formula": "Ag3PO4", "space_group": "P-43n", "lattice_lengths_A": [5.982, 5.982, 5.982], "face": "(110)", "cells_in_the_ending": 1, "outer_planes_before_relaxing": "Ag, Ag₂O₂ at 1.0 Å, P₂O₄ at 2.1 Å", "hse06_gap_eV": 1.77, "spin_orbit_coupling_included": true, "bare_ionisation_energy_eV": 6.29, "bare_electron_affinity_eV": 4.52}, "fit": "1 cell of Ag₃PO₄(110) on 3 of BAs(110), with [001] along [1-1-2], in 48.5 Å² and 180 atoms; the film is strained by −2.1% and −2.1% in the plane and +3.5% along its normal", "values": {"valence_offset_eV": -1.48, "conduction_offset_eV": -1.47, "work_of_separation_J_per_m2": 1.45, "shortest_distance_across_A": 1.43, "interface_dipole_eV": -0.64, "alignment": "staggered (type II), with the lower conduction edge in Ag₃PO₄ and the higher valence edge in BAs"}, "standard_errors": {"valence_offset_eV": 0.2, "conduction_offset_eV": 0.2}, "definitions": {"valence_offset_eV": "The film's valence edge less the substrate's.", "conduction_offset_eV": "The film's conduction edge less the substrate's.", "work_of_separation_J_per_m2": "The energy to part the interface into two relaxed slabs, with the film still strained.", "shortest_distance_across_A": "The shortest distance between an atom of the substrate and one of the film.", "interface_dipole_eV": "How far joining raises the film's levels against the substrate's, from where a common vacuum level puts them.", "standard_errors": "Rough allowances for tied endings, a field in a slab or charge in r²SCAN's bands. They aren't statistical, and leave out the method's own error."}, "search": ["the learned potential PET-MAD, with D3's dispersion, relaxed 32 placings, and has a work of separation of 1.51 J/m² for this one", "BAs ends, before relaxing and in one cell of its face, in BAs, BAs at 1.7 Å", "Ag₃PO₄ ends, before relaxing and in one cell of its face, in Ag, Ag₂O₂ at 1.0 Å, P₂O₄ at 2.1 Å"], "other_endings": [], "bonding": "shortest distance across 1.43 Å (O–B, the film's atom first); contacts within 1.17 times their covalent radii and 0.7 Å of both atoms' shortest: O–B 2.1 per nm² at 1.43 Å, Ag–B 4.1 per nm² at 2.34–2.52 Å, Ag–As 10.3 per nm² at 2.55–2.76 Å", "structure": {"cell_A": [[3.38, 4.78, 0.0], [-6.761, 4.78, 0.0], [0.0, 0.0, 64.0]], "symbols": "B As B As B As B As B As B As B As B As B As B As B As B As B As B As B As B As B As B As B As B As B As B As B As B As B As B As B As B As B As B As B As B As B As B As B As B As B As B As B As B As B As B As Ag O O Ag Ag P P O O O O Ag Ag O O Ag Ag O O Ag Ag P P O O O O Ag Ag O O Ag Ag O O Ag Ag P P O O O O Ag Ag O O Ag Ag O O Ag Ag P P O O O O Ag Ag O O Ag Ag O O Ag Ag P P O O O O Ag Ag O O Ag Ag O O Ag Ag P P O O O O Ag Ag O O Ag", "substrate_atoms": 84, "positions_from_the_learned_potential_A": [[-1.69, 6.9, 8.12], [-3.38, 5.9, 7.6], [-3.38, 9.56, 9.42], [-5.07, 3.61, 9.44], [-1.69, 7.16, 11.14], [-3.38, 5.97, 11.12], [-3.38, 4.78, 12.82], [-1.69, 8.37, 12.82], [-1.69, 7.17, 14.51], [-3.38, 5.98, 14.51], [-3.38, 4.78, 16.2], [-5.07, 3.59, 16.2], [-1.69, 7.17, 17.89], [-3.38, 5.98, 17.89], [-3.38, 9.56, 19.58], [-5.07, 3.59, 19.58], [-1.69, 7.17, 21.27], [-3.38, 5.98, 21.27], [-3.38, 4.78, 22.96], [-5.07, 3.59, 22.96], [-1.69, 7.17, 24.65], [-3.38, 5.98, 24.65], [-3.39, 4.78, 26.33], [-1.69, 8.35, 26.33], [-1.68, 7.13, 28.02], [-3.38, 5.96, 28.06], [-3.4, 4.52, 29.49], [-1.79, 8.33, 29.72], [-5.07, 6.9, 8.12], [-0.0, 1.12, 7.6], [-0.0, 4.78, 9.42], [1.69, 3.61, 9.44], [-5.07, 7.16, 11.14], [0.0, 1.19, 11.12], [0.0, 0.0, 12.82], [1.69, 3.59, 12.82], [1.69, 2.39, 14.51], [0.0, 1.2, 14.51], [0.0, 0.0, 16.2], [1.69, 3.59, 16.2], [-5.07, 7.17, 17.89], [0.0, 1.2, 17.89], [-0.0, 4.78, 19.58], [1.69, 3.59, 19.58], [1.69, 2.39, 21.27], [0.0, 1.2, 21.27], [0.0, 0.0, 22.96], [1.69, 3.59, 22.96], [-5.07, 7.17, 24.65], [-0.0, 1.2, 24.65], [-3.37, 9.55, 26.31], [1.7, 3.58, 26.35], [1.7, 2.41, 28.07], [-0.01, 1.25, 27.97], [3.3, 4.67, 29.41], [1.7, 3.53, 29.85], [-1.69, 2.12, 8.12], [-0.0, 5.9, 7.6], [-3.38, 4.78, 9.42], [-1.69, 3.61, 9.44], [-1.69, 2.38, 11.14], [0.0, 5.97, 11.12], [0.0, 4.78, 12.82], [-1.69, 3.59, 12.82], [-1.69, 2.39, 14.51], [0.0, 5.98, 14.51], [0.0, 4.78, 16.2], [-1.69, 3.59, 16.2], [-1.69, 2.39, 17.89], [0.0, 5.98, 17.89], [-3.38, 4.78, 19.58], [-1.69, 3.59, 19.58], [-1.69, 2.39, 21.27], [0.0, 5.98, 21.27], [0.0, 4.78, 22.96], [-1.69, 3.59, 22.96], [-1.69, 2.39, 24.65], [-0.0, 5.98, 24.65], [0.0, 4.77, 26.35], [-1.7, 3.6, 26.31], [-1.71, 2.38, 27.96], [0.01, 5.95, 28.04], [-0.02, 4.81, 29.81], [-1.64, 3.48, 29.7], [0.53, 4.33, 56.4], [-4.7, 7.35, 56.12], [0.42, 6.68, 56.2], [-1.55, 5.89, 55.61], [-5.11, 5.22, 55.79], [-3.95, 7.92, 54.89], [-2.4, 2.83, 55.11], [-0.85, 2.84, 55.11], [-2.92, 4.28, 55.29], [-2.43, 8.02, 55.15], [2.28, 4.54, 54.54], [0.23, 1.53, 53.6], [0.29, 4.63, 53.54], [-4.21, 6.97, 53.67], [-2.89, 2.33, 53.7], [-2.76, 5.63, 52.83], [-4.62, 3.4, 52.81], [-1.11, 4.62, 51.79], [-6.2, 4.69, 51.82], [2.04, 3.41, 51.61], [-1.63, 2.38, 51.67], [-0.6, 5.38, 50.53], [-5.67, 5.38, 50.53], [-4.12, 5.37, 50.56], [0.57, 2.05, 50.49], [0.95, 5.37, 50.49], [-1.13, 6.84, 50.56], [-3.15, 3.54, 49.38], [-3.18, 7.14, 49.39], [-1.13, 4.67, 49.26], [-6.17, 4.64, 49.26], [0.23, 2.98, 48.34], [1.93, 5.37, 48.34], [-4.48, 7.04, 47.42], [-2.82, 2.28, 47.42], [-1.46, 5.93, 47.29], [-4.87, 4.76, 47.28], [-3.98, 7.77, 46.15], [-2.29, 2.99, 46.15], [-0.74, 2.98, 46.18], [-2.81, 4.44, 46.11], [-2.43, 7.76, 46.11], [2.25, 4.45, 46.18], [0.23, 1.15, 45.0], [0.2, 4.75, 45.01], [-4.51, 7.06, 44.88], [-2.79, 2.25, 44.88], [-3.15, 5.37, 43.96], [-1.45, 7.76, 43.96], [-1.1, 4.65, 43.04], [-6.2, 4.67, 43.04], [1.92, 3.54, 42.91], [-1.49, 2.37, 42.9], [-0.6, 5.38, 41.77], [-5.67, 5.38, 41.77], [-4.12, 5.37, 41.81], [0.57, 2.05, 41.73], [0.95, 5.37, 41.74], [-1.13, 6.84, 41.8], [-3.15, 3.54, 40.63], [-3.18, 7.14, 40.63], [-1.13, 4.67, 40.5], [-6.17, 4.64, 40.5], [0.23, 2.98, 39.58], [1.93, 5.37, 39.58], [-4.48, 7.04, 38.66], [-2.82, 2.28, 38.66], [-1.46, 5.93, 38.53], [-4.87, 4.76, 38.53], [-3.98, 7.77, 37.39], [-2.29, 2.99, 37.39], [-0.74, 2.98, 37.43], [-2.81, 4.44, 37.36], [-2.43, 7.76, 37.36], [2.25, 4.45, 37.42], [0.28, 1.15, 36.38], [0.07, 4.75, 36.15], [-4.47, 7.06, 36.11], [-2.77, 2.22, 36.13], [-3.24, 5.07, 35.24], [-1.58, 7.3, 35.12], [-1.23, 4.43, 32.82], [-5.92, 4.58, 34.59], [2.0, 3.77, 34.19], [-1.46, 2.86, 34.4], [-0.36, 5.64, 32.52], [-5.64, 5.49, 33.37], [-4.08, 5.6, 33.23], [0.55, 2.12, 33.56], [1.02, 5.61, 33.18], [-1.07, 6.96, 32.86], [-3.34, 3.99, 31.73], [-3.32, 7.09, 31.58], [-0.13, 5.68, 30.93], [-6.26, 4.84, 32.12], [-0.73, 1.6, 31.17]], "relaxed_positions_A": [[-1.69, 6.9, 8.12], [-3.38, 5.9, 7.6], [-3.38, 9.56, 9.42], [-5.07, 3.61, 9.44], [-1.69, 7.16, 11.14], [-3.38, 5.97, 11.12], [-3.38, 4.78, 12.82], [-1.69, 8.37, 12.82], [-1.69, 7.17, 14.51], [-3.38, 5.98, 14.51], [-3.38, 4.78, 16.2], [-5.07, 3.59, 16.2], [-1.69, 7.17, 17.89], [-3.38, 5.98, 17.89], [-3.38, 9.56, 19.58], [-5.07, 3.59, 19.58], [-1.69, 7.17, 21.27], [-3.38, 5.98, 21.27], [-3.38, 4.78, 22.96], [-5.07, 3.59, 22.96], [-1.69, 7.17, 24.65], [-3.38, 5.98, 24.65], [-3.39, 4.78, 26.33], [-1.69, 8.36, 26.34], [-1.67, 7.14, 28.01], [-3.38, 5.98, 28.06], [-3.39, 4.51, 29.47], [-1.78, 8.33, 29.75], [-5.07, 6.9, 8.12], [-0.0, 1.12, 7.6], [-0.0, 4.78, 9.42], [1.69, 3.61, 9.44], [-5.07, 7.16, 11.14], [0.0, 1.19, 11.12], [0.0, 0.0, 12.82], [1.69, 3.59, 12.82], [1.69, 2.39, 14.51], [0.0, 1.2, 14.51], [0.0, 0.0, 16.2], [1.69, 3.59, 16.2], [-5.07, 7.17, 17.89], [0.0, 1.2, 17.89], [0.0, 4.78, 19.58], [1.69, 3.59, 19.58], [1.69, 2.39, 21.27], [0.0, 1.2, 21.27], [0.0, 0.0, 22.96], [1.69, 3.59, 22.96], [-5.07, 7.17, 24.65], [0.0, 1.2, 24.65], [-3.37, 9.55, 26.31], [1.7, 3.59, 26.35], [1.7, 2.42, 28.06], [0.0, 1.25, 27.97], [3.32, 4.69, 29.44], [1.71, 3.54, 29.87], [-1.69, 2.12, 8.12], [-0.0, 5.9, 7.6], [-3.38, 4.78, 9.42], [-1.69, 3.61, 9.44], [-1.69, 2.38, 11.14], [0.0, 5.97, 11.12], [0.0, 4.78, 12.82], [-1.69, 3.59, 12.82], [-1.69, 2.39, 14.51], [0.0, 5.98, 14.51], [0.0, 4.78, 16.2], [-1.69, 3.59, 16.2], [-1.69, 2.39, 17.89], [0.0, 5.98, 17.89], [-3.38, 4.78, 19.58], [-1.69, 3.59, 19.58], [-1.69, 2.39, 21.27], [0.0, 5.98, 21.27], [0.0, 4.78, 22.96], [-1.69, 3.59, 22.96], [-1.69, 2.39, 24.65], [0.0, 5.98, 24.65], [0.0, 4.78, 26.35], [-1.7, 3.6, 26.32], [-1.7, 2.38, 27.96], [0.01, 5.95, 28.05], [-0.03, 4.8, 29.82], [-1.63, 3.47, 29.72], [0.56, 4.31, 56.41], [-4.67, 7.33, 56.12], [0.45, 6.67, 56.21], [-1.52, 5.88, 55.62], [-5.09, 5.21, 55.8], [-3.93, 7.9, 54.9], [-2.37, 2.82, 55.11], [-0.83, 2.83, 55.12], [-2.9, 4.26, 55.29], [-2.41, 8.01, 55.15], [2.31, 4.53, 54.54], [0.26, 1.52, 53.6], [0.32, 4.61, 53.54], [-4.18, 6.96, 53.67], [-2.87, 2.31, 53.7], [-2.73, 5.61, 52.84], [-4.6, 3.39, 52.82], [-1.09, 4.61, 51.8], [-6.17, 4.67, 51.82], [2.06, 3.4, 51.61], [-1.61, 2.36, 51.67], [-0.58, 5.37, 50.53], [-5.65, 5.36, 50.53], [-4.1, 5.35, 50.57], [0.59, 2.04, 50.5], [0.97, 5.36, 50.5], [-1.1, 6.82, 50.56], [-3.12, 3.52, 49.39], [-3.16, 7.13, 49.39], [-1.1, 4.65, 49.26], [-6.14, 4.63, 49.26], [0.26, 2.96, 48.34], [1.95, 5.35, 48.34], [-4.45, 7.03, 47.42], [-2.8, 2.26, 47.42], [-1.44, 5.91, 47.29], [-4.85, 4.75, 47.29], [-3.96, 7.76, 46.15], [-2.27, 2.97, 46.15], [-0.72, 2.96, 46.19], [-2.79, 4.43, 46.12], [-2.41, 7.75, 46.12], [2.28, 4.43, 46.19], [0.26, 1.13, 45.01], [0.22, 4.74, 45.02], [-4.48, 7.04, 44.88], [-2.76, 2.24, 44.88], [-3.12, 5.35, 43.97], [-1.43, 7.74, 43.96], [-1.07, 4.64, 43.04], [-6.18, 4.65, 43.04], [1.94, 3.52, 42.91], [-1.47, 2.36, 42.91], [-0.58, 5.37, 41.77], [-5.65, 5.36, 41.77], [-4.1, 5.35, 41.81], [0.59, 2.04, 41.74], [0.97, 5.36, 41.74], [-1.1, 6.82, 41.81], [-3.12, 3.52, 40.63], [-3.16, 7.13, 40.64], [-1.1, 4.65, 40.51], [-6.14, 4.63, 40.5], [0.26, 2.96, 39.59], [1.95, 5.35, 39.58], [-4.45, 7.03, 38.66], [-2.8, 2.26, 38.66], [-1.44, 5.91, 38.53], [-4.85, 4.75, 38.53], [-3.96, 7.76, 37.39], [-2.27, 2.97, 37.39], [-0.72, 2.96, 37.43], [-2.79, 4.43, 37.36], [-2.41, 7.75, 37.36], [2.28, 4.43, 37.43], [0.31, 1.14, 36.4], [0.13, 4.72, 36.15], [-4.46, 7.05, 36.12], [-2.74, 2.19, 36.14], [-3.25, 5.06, 35.26], [-1.55, 7.29, 35.12], [-1.26, 4.38, 32.79], [-5.97, 4.54, 34.62], [1.98, 3.73, 34.15], [-1.52, 2.88, 34.38], [-0.38, 5.6, 32.53], [-5.68, 5.45, 33.41], [-4.12, 5.56, 33.27], [0.51, 2.08, 33.6], [0.99, 5.57, 33.2], [-1.11, 6.92, 32.88], [-3.4, 3.97, 31.74], [-3.38, 7.1, 31.63], [-0.15, 5.69, 30.95], [-6.3, 4.81, 32.16], [-0.73, 1.59, 31.2]], "largest_force_eV_per_A": 0.021}, "notes_on_the_results": {"warnings": ["In r²SCAN's narrower gaps the two crystals' bands overlap, so charge that passes between them may make the offsets too small.", "The interface has rearranged, moving an atom of O in Ag₃PO₄ by 1.6 Å. The work includes that, and another search could end elsewhere."]}, "run_times": ["structure search with the learned potential PET-MAD and D3 (180 atoms): 532 s on 16 vCPUs (AMD EPYC).", "r²SCAN+rVV10 potentials and edges of a bulk crystal in our DFT code, 2 runs (2 to 16 atoms): 4 to 12 s each on 16 vCPUs (AMD EPYC, Intel Xeon).", "HSE06 band edges of a bulk crystal in our DFT code, 2 runs (2 to 16 atoms): 8 to 15 s each on 16 vCPUs (AMD EPYC, Intel Xeon).", "r²SCAN+rVV10 relaxation of a slab in our DFT code, 3 runs (84 to 180 atoms): 62 to 639 s each on 16 vCPUs (AMD EPYC).", "r²SCAN+rVV10 single point of a slab in our DFT code, 3 runs (84 to 180 atoms): 81 to 367 s each on 16 vCPUs (AMD EPYC, Intel Xeon)."]}